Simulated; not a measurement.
{"formula": "Cs6PaO6", "space_group": "R-3", "property": "orbital make-up of the electronic states", "method": {"name": "r²SCAN+rVV10, with Löwdin's projections of the states", "program": "our DFT code", "known_error": "In our tests on 61 crystals, our DFT code and VASP agreed within 0.05 eV on a centre and 1 point on a share nine times in ten, but another choice of orbitals often changes a share by 10 to 60% of itself, and typically moves a centre by 0.1 eV, or by 0.3 for an early metal's d and 0.7 for a metal's p."}, "notes": ["Our DFT code projects the states on free atoms' orbitals, made orthogonal by Löwdin's method, and our own script averages over energy, so counts and shares are approximate.", "A shell's centre is the mean energy of the middle 80% of its filled states, over all its element's atoms, and its marks are the means around their 10% and 90% points. Its count includes its share of the bonds, so a formally empty shell has one too.", "What a shell has below the lowest energy that is counted, as in the 2s bands of N, O and F, is left out, so its count can be short.", "Energies are from the Fermi level, and states are counted down to −12 eV, or −17 for Cs 5p. A shell may have gaps between its marks, so its centre is a mean and needn't be a level. Weight in a distant band can pull a mark far out, and the centre too.", "In reality the 5f states of Pa are much changed by spin–orbit coupling and by correlation, which are left out, so their figures are only a rough guide.", "Densities of states are of both spins, and are converged to about 5%, except beside narrow peaks and in dips. Those at the Fermi level are averaged over about 0.1 eV, so beside a steep edge they take in its tail.", "The empty d shell of Cs isn't projected on, though those of Ca, Sr and Ba are. So the other atoms' figures take in part of that weight, and can read up to about a fifth higher than they would beside one of those three.", "The rest of the states lies in shells that aren't named, such as most elements' outer s, or in no orbital, as between the atoms. Most metals' empty p shells aren't projected on, so their neighbours' counts and shares take in part of that weight.", "The d shell of Pa is wide enough to take in part of the neighbours' states, so its weight in the filled states and at the Fermi level can be too high.", "These states are calculated without spin–orbit coupling, which would split Cs 5p.", "The remaining notes are on the crystal's structure and ground state.", "Few compounds of Pa have been made, so a missing competing phase is likelier than usual.", "Without a U, r²SCAN+rVV10 can turn an insulating oxide or halide with moments into a metal.", "r²SCAN+rVV10 can give a metal moments that are too large, or that the real one lacks, and can choose the wrong order."], "caution": "The crystal's structure or ground state is in some doubt; see the notes after the results.", "structure": {"cell": {"a": 10.711, "c": 9.649}, "sites": [["Cs", "18f", 0.0444, 0.2448, 0.6653], ["Pa", "3a", 0, 0, 0], ["O", "18f", 0.0305, 0.18, 0.1281]], "relaxed_in": "r²SCAN+rVV10", "starting_structure": "a guess, made by putting other elements into another crystal's structure, and relaxing or resizing it with learned potentials"}, "values": {"filled_shells": {"Cs 5p": {"electrons_per_atom": 5.9, "centre_eV": -8.09, "lower_mark_eV": -8.9, "upper_mark_eV": -7.5}, "Pa 6d": {"electrons_per_atom": 1.8, "centre_eV": -2.1, "lower_mark_eV": -5.1, "upper_mark_eV": -1.7}, "Pa 5f": {"electrons_per_atom": 1.6, "centre_eV": -1.13, "lower_mark_eV": -1.5, "upper_mark_eV": -0.4}, "O 2p": {"electrons_per_atom": 5.0, "centre_eV": -1.25, "lower_mark_eV": -2.4, "upper_mark_eV": -0.4}}, "states_at_the_fermi_level_per_eV_per_atom": 0.54, "mean_states_per_eV_per_atom_in_ranges_from_the_fermi_level": {"−1.5 to 0 eV": 1.16, "−0.3 to 0 eV": 0.59, "0 to 0.3 eV": 0.25, "0 to 1.5 eV": 0.051}, "shares_at_the_fermi_level_percent": {"O 2p": 82, "Pa 5f": 5, "the rest": 12}, "states_at_the_fermi_level_per_eV_per_atom_of_its_element": {"Pa 6d": 0.008, "Pa 5f": 0.35, "O 2p": 0.96}}, "ground_state": {"method": "r²SCAN+rVV10", "program": "our DFT code", "energy_above_hull_meV_per_atom": 0, "magnetic_order": "ferromagnetic", "kind_of_order_is_decided_in_this_method": false}, "notes_on_the_results": {"notes": ["Within 1.5 eV of the Fermi level the density of states, per eV and atom and averaged over about 0.1 eV, is highest (1.66) at −1.15 eV. It stays above half of that from −1.53 to −0.93 eV, which reaches beyond those 1.5 eV. Within 1.5 eV of the Fermi level it is lowest (0.000) at +1.45 eV.", "The remaining notes are on the crystal's structure and ground state.", "The magnetic order is undecided, since a rougher run with opposed spins, which are slight within the atomic spheres, ended near or below parallel spins and wasn't followed up.", "The ground state's Fermi level lies about 0.2 eV below a gap of about 2.6 eV, with 1 hole between them for every 13 atoms."]}, "run_times": {"this_property": ["Our DFT code, r²SCAN+rVV10 single point with density of states (13 atoms, 6×6×6 k-mesh, 10×10×10 k-mesh for the density of states, spin-polarised): 2.2 min on 16 vCPUs (Intel Xeon)."]}}